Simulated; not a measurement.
{"property": "how strain changes a point defect's energies", "host": "β-Ga2O3", "formula": "Ga2O3", "defect": "P on a site of Ga", "symbol": "P_Ga", "method": "Plane-wave PAW DFT, in a supercell of 170 sites with one k-point away from Γ, Gaussian smearing of 0.01 eV and no symmetry, at 0 K and without vibrations, dispersion or spin–orbit coupling. Each charge starts from its own lowest site, structure and spin, which a search of many sites, rebonded shapes and random moves had found in r²SCAN and HSE06, without strain. HSE06 relaxed the atoms to 0.005 eV/Å without strain, and to 0.01 at each strain of the series. DD-r²SCAN and r²SCAN each moved the atoms again, without strain. Each method has its own lattice and elastic constants, and its cutoff's middle is 510 eV in HSE06, 570 eV in DD-r²SCAN and 570 eV in r²SCAN. DD-r²SCAN is a dielectric-dependent global hybrid on r²SCAN, whose 26.5% of exact exchange is the inverse of r²SCAN's optical permittivity. G₀W₀ gives only the slope of the host's gap, on r²SCAN's orbitals and lattice and among 4×2×2 k-points, and warned that its gap or screening isn't converged. Each relaxed cell was searched for lower electronic states. A strained one starts from the unstrained structure and magnetic order, so another form may come lower under strain. Dipoles come from the stress less the perfect supercell's, averaged over the defect's own symmetry. Charged formation energies have Kumagai and Oba's correction, with r²SCAN's static permittivity and its slope in the strain. Their dipoles take the band edge's own slope, in place of the program's estimated offset.", "known_error": "Against measurements, and as a share of their mean size, HSE06 missed the volumes of 12 dopants in Si, Ge, GaAs and diamond by 20% on average, the pressure shifts of 16 levels in Si, Ge, GaAs and InP by 19%, and the traceless dipoles of 6 defects in Si and diamond by 26%, with every clear sign right. Most of those levels' shifts are largely the band's own. No other host was checked, and so no oxide or nitride.", "definitions": "Strain and stress are positive in tension. The conventional cell's a lies along x and its b in the plane of x and y, and tensors are listed as xx, yy, zz, yz, xz and xy. The elastic dipole is minus the formation energy's slope in the strain, with the atoms' chemical potentials fixed. The relaxation volume is that energy's slope in the pressure, where 1 Å³ is 6.24 meV/GPa. It's the crystal's change of volume at a fixed number of sites. An atom's listed neighbours are only its nearest, and may leave out bonds that are over about a tenth longer. A charged defect's values depend on where its electrons go, and have the Fermi level tied to the valence band's top unless they name the conduction band. Where a strain splits either edge, dipoles and slopes take its mean, while the series takes the highest valence state and the lowest conduction one. Under biaxial strain the crystal is a film on the named plane with a free face, and under uniaxial stress a bar along the named direction with free sides, both by linear elasticity. The values hold only for the printed form and its copies under the host's symmetry. Any form on an unlike site or along an unlike bond wasn't strained, though it can lie close in energy and have slopes of the other sign.", "notes": [], "host_crystal": {"space_group": "C2/m", "a_b_c_Å": {"HSE06": [12.279, 3.042, 5.808], "DD-r²SCAN": [12.163, 3.017, 5.77], "r²SCAN": [12.256, 3.04, 5.809]}, "β_in_HSE06_degrees": 103.8, "volume_per_atom_Å3": {"HSE06": 10.53, "DD-r²SCAN": 10.28, "r²SCAN": 10.51}, "bulk_modulus_GPa": {"HSE06": 181, "DD-r²SCAN": 197, "r²SCAN": 181}, "elastic_constants_in_HSE06_GPa": {"C11": 246, "C12": 127, "C13": 135, "C15": -19, "C22": 357, "C23": 81, "C25": 14, "C33": 358, "C35": 8, "C44": 52, "C46": 18, "C55": 76, "C66": 99}, "band_gap_eV": {"HSE06": 4.19, "DD-r²SCAN": 5.74, "r²SCAN": 3.02}, "gap_under_pressure_meV_per_GPa": {"HSE06": 46.3, "DD-r²SCAN": 44.7, "r²SCAN": 45.0, "G₀W₀": 53.8}, "dipole_to_add_per_unit_charge_for_the_conduction_band_in_HSE06_eV": [8.4, 7.8, 9.0, 0.0, -0.6, 0.0]}, "states": [{"charge": 2, "net_spin_μB": 0, "structure_in_HSE06": {"point_group_within_0.1_Å": "m", "in_words": "One P has 4 O at 1.54 to 1.56 Å, and lies on a site of Ga, which in the perfect crystal has 4 neighbours at a mean 1.84 Å. The host's other largest moves are O by 0.36 Å, O by 0.31 Å and O by 0.31 Å.", "nearest_atoms_Å": ["P 0.00 0.00 0.00", "O -0.42 0.00 -1.48", "O -1.15 0.00 1.02", "O 0.85 -1.28 0.25", "O 0.85 1.28 0.26"]}, "Bader_charges_and_volumes_in_HSE06": "P +3.86 e and 2.8 Å³; the perfect host's Ga +2.01 e and 7.7 Å³; the perfect host's O -1.34 e and 12.4 Å³", "elastic_dipole_eV": {"HSE06": [-0.7, -3.8, -3.3, 0.0, 2.4, 0.0], "DD-r²SCAN": [-1.4, -3.9, -4.1, 0.0, 2.5, 0.0], "r²SCAN": [-1.8, -4.0, -3.6, 0.0, 1.9, 0.0]}, "relaxation_volume_Å3": {"HSE06": -2.0, "DD-r²SCAN": -2.3, "r²SCAN": -2.5}, "relaxation_volume_with_the_Fermi_level_at_the_conduction_band_Å3": {"HSE06": 12.8, "DD-r²SCAN": 12.1, "r²SCAN": 11.9}, "slopes_of_the_formation_energy": {"meV_per_%_of_biaxial_strain": {"(0 0 1)": {"HSE06": 21, "DD-r²SCAN": 24, "r²SCAN": 33}}, "meV_per_%_of_strain_under_uniaxial_stress": {"[1 0 0]": {"HSE06": -23, "DD-r²SCAN": -19, "r²SCAN": -12}}}}], "agreement_of_the_methods": "Each of the defect's volumes and slopes has 3 methods. Of the 4 that aren't close to zero, they agree on every sign, and their range is a median 28% of the largest size.", "series_in_HSE06": {"hydrostatic_pressure": {"volume_change_%": [-1.5, 0.0, 1.5], "pressure_GPa": [2.8, 0.0, -2.63], "band_gap_eV": [4.316, 4.19, 4.065], "charge_+2": {"change_in_formation_energy_meV": [-33, 0, 24], "the_same_at_the_conduction_band_meV": [218, 0, -227], "mean_distance_from_P_to_its_4_nearest_O_Å": [1.548, 1.549, 1.551]}}, "biaxial_strain_on_(0 0 1)": {"strain_%": [-2.0, -1.0, 0.0, 1.0, 2.0], "stress_GPa": [-7.17, -3.62, 0.0, 3.62, 7.17], "volume_change_per_unit_strain": 1.39, "band_gap_eV": [4.386, 4.293, 4.19, 4.038, 3.861], "rise_of_the_valence_top_beyond_its_mean_slope_meV": [-2, -1, 0, 41, 98], "charge_+2": {"change_in_formation_energy_meV": [-55, -24, 0, 92, 200], "the_same_at_the_conduction_band_meV": [336, 181, 0, -213, -459], "mean_distance_from_P_to_its_4_nearest_O_Å": [1.546, 1.548, 1.549, 1.551, 1.552]}}, "uniaxial_stress_along_[1 0 0]": {"strain_%": [-1.0, 0.0, 1.0], "stress_GPa": [-1.6, 0.0, 1.59], "volume_change_per_unit_strain": 0.39, "band_gap_eV": [4.221, 4.19, 4.157], "charge_+2": {"change_in_formation_energy_meV": [20, 0, -26], "the_same_at_the_conduction_band_meV": [82, 0, -92], "mean_distance_from_P_to_its_4_nearest_O_Å": [1.549, 1.549, 1.549]}}}, "run_times": ["HSE06 relaxation and search for lower states of the perfect supercell, in the DFT code (170 atoms): 29 s on one H200.", "HSE06 relaxation and search for lower states, in the DFT code (170 atoms): 31 s on one H200.", "HSE06 relaxations and searches for lower states under strain of the perfect supercell, in the DFT code, 2 runs (170 atoms): 53 to 57 s each on one H200.", "HSE06 relaxations and searches for lower states under strain of the perfect supercell, in the DFT code (170 atoms): 91 s on one H100.", "HSE06 relaxations and searches for lower states under strain, in the DFT code (170 atoms): 191 s on one H200.", "DD-r²SCAN relaxation and search for lower states of the perfect supercell, in the DFT code (170 atoms): 42 s on one H200.", "DD-r²SCAN relaxation and search for lower states, in the DFT code (170 atoms): 39 s on one H200.", "r²SCAN relaxation and search for lower states of the perfect supercell, in the DFT code (170 atoms): 139 s on 8 vCPUs (AMD EPYC).", "r²SCAN relaxation and search for lower states, in the DFT code (170 atoms): 184 s on 8 vCPUs (AMD EPYC)."]}